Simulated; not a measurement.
{"series": "Pairs of B on a site of Si with a defect on a site of Si in β-Si3N4, at the charge 0", "what_changes": "the partner", "about": "These values are gathered from the members' own records, and the series may have further members that aren't given here. A pair of members is compared in the methods that have both. The methods disagree on it if two put it in opposite orders, each by more than any stated margin, and it's otherwise too close to tell if one is within that margin. Signs are counted likewise. A percentage is null where the mean size is within the margin. Agreement between methods doesn't show that they're right.", "quantities": [{"quantity": "the relaxation volume, in Å³", "methods_and_checks": ["Plane-wave PAW DFT, from supercells' stresses, with each method on its own lattice. Against measurements, and as a share of their mean size, HSE06 missed the volumes of 12 dopants in Si, Ge, GaAs and diamond by 20% on average, the pressure shifts of 16 levels in Si, Ge, GaAs and InP by 19%, and the traceless dipoles of 6 defects in Si and diamond by 26%, with every clear sign right. Most of those levels' shifts are largely the band's own. No other host was checked, and so no oxide or nitride."], "members": [{"member": "Al on a site of Si", "HSE06": -0.4, "DD-r²SCAN": -0.3, "r²SCAN": -0.2}, {"member": "C on a site of Si", "HSE06": -11.6, "DD-r²SCAN": -11.2, "r²SCAN": -11.4}, {"member": "Ge on a site of Si", "HSE06": -2.7, "DD-r²SCAN": -2.5, "r²SCAN": -2.7}, {"member": "Hf on a site of Si", "HSE06": 4.2, "DD-r²SCAN": 4.4, "r²SCAN": 4.4}, {"member": "Mg on a site of Si", "HSE06": 4.7, "DD-r²SCAN": 4.6, "r²SCAN": 4.8}, {"member": "P on a site of Si", "HSE06": -10.4, "DD-r²SCAN": -10.0, "r²SCAN": -10.1}, {"member": "Ti on a site of Si", "HSE06": -0.4, "DD-r²SCAN": 0.0, "r²SCAN": -0.2}], "agreement": {"margin": 0.7, "all methods": {"on_each_member's_sign": {"agree": 5, "disagree": 0, "too_close_to_tell": 2}, "on_each_pair's_order": {"agree": 19, "disagree": 0, "too_close_to_tell": 2}}, "DD-r²SCAN against HSE06": {"on_each_member's_sign": {"agree": 5, "disagree": 0, "too_close_to_tell": 2}, "on_each_pair's_order": {"agree": 19, "disagree": 0, "too_close_to_tell": 2}, "mean_difference": 0.229, "mean_absolute_difference_as_percent_of_the_mean_size": 5.2, "mean_absolute_difference_in_changes_between_members_as_percent_of_their_mean_size": 2.9}, "r²SCAN against HSE06": {"on_each_member's_sign": {"agree": 5, "disagree": 0, "too_close_to_tell": 2}, "on_each_pair's_order": {"agree": 19, "disagree": 0, "too_close_to_tell": 2}, "mean_difference": 0.171, "mean_absolute_difference_as_percent_of_the_mean_size": 3.5, "mean_absolute_difference_in_changes_between_members_as_percent_of_their_mean_size": 1.4}}}]}